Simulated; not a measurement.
{"film": "amorphous In–Zn oxide (In:Zn = 5:1)", "defect": "an added N₂ molecule", "series": "N₂ molecules in amorphous In–Zn oxide (In:Zn = 5:1), from site to site", "method": "Plane-wave PAW DFT in our DFT code, at the one k-point (¼, ¼, ¼) and at the film's own fixed lattice. r²SCAN found the structures, with the middle of a smooth cutoff at 330 eV in the searches and then at 540 eV. HSE06, DD-PBE0 and HISS are single points at those structures, at 510 eV. DD-PBE0 has 1/ε∞ = 0.244 of exact exchange, by the film's calculated ε∞, and HISS is a double range-separated hybrid. An even number of electrons was relaxed without spin, and then tested for a lower magnetic state in r²SCAN, but not in the hybrids. \"HSE06, relaxed\" is no single point, but has each structure converged again in HSE06. At each charge DFT relaxed starting structures about the site. Where a first round of those gave a form of the wanted sort, with an even number of electrons, a learned potential proposed more. The lowest form of that sort was taken, which needn't be the lowest in the cell. Where hops were searched, it then settled, step by step, into any lower minimum that it reaches with its charge kept, either over less than 0.2 eV or, if that minimum is no hop away, by a way no higher than its lowest hop. The film wasn't annealed about it. Only whole, neutral N₂ was searched. The first starts lay within about 3.5 Å of the chosen O, and were followed wherever they relaxed to. No dispersion correction was added, which would lower a molecule's energy in the film. Its turning and rattling are treated as harmonic vibrations, which is crude in a wide void. A formation energy counts from the free molecule at rest. The edges are from a 2×2×2 mesh through Γ. Electrons that spread over more than a quarter of the atoms are the band's, and give no value. Atoms' charges and spins, lengths and harmonic wavenumbers are r²SCAN's, the last with all but the defect's own atoms held. A free energy adds the ideal gases, those atoms' modes and an O₂'s spin states, less the chosen O's three modes for each O of the film that those atoms include or replace, and no other change in the film's vibrations or edges. To see whether the glass itself had relaxed, each of r²SCAN's forms was undone and relaxed, which can miss a gain. A form one hop away wasn't, and may include one. It's the end of a hop that was recorded, and others may end lower. In, Ga and Zn count as bonded to O, F or N within 2.65, 2.35 and 2.5 Å, and to Cl within 0.35 more. Two anions are bonded within 2.1 Å, or 2.3 with Cl. A metal's count of O leaves out an added O₂. Its bond to O is broken or made if it passes that length by 0.15 Å on both sides. Coordinates are in Å from the middle of the defect's anions, or from the O that has most of a lone hole, as are a form's distances to the chosen site and to other forms. The film's change leaves out any atom that is added or taken out, with its bonds.", "film's_making": "The film is modelled by 7 cubic, periodic and stoichiometric cells of 174 atoms, with no surface and no hydrogen of their own. A learned potential cooled each from a melt, at 30 K/ps from 1,900 to 700 K, at no pressure. Most compositions were cooled more slowly, but those like this one then tend to crystallise. 1 more of this film's cells was dropped for beginning to crystallise. r²SCAN relaxed the cells to zero pressure, though a cube keeps a shear stress of about 1 GPa, and aged them: it put a vacancy (neutral, and +2) or a proton at each O, or a hydride beside each metal atom, relaxed, undid that and relaxed again, and kept any form that was over 0.04 eV lower with no O–O or metal–metal bond. A wider search can still find lower ones. A sputtered or ALD film isn't made so, and its structure may differ.", "known_errors": "At 30 sites of ten such defects in three compositions, r²SCAN's search was repeated with up to twice the starts and other random shakes. Of their 55 forms, 51 kept their energy within 0.05 eV. The other four differed by 0.3 to 0.5 eV (20 to 35% of r²SCAN's mean gap), two each way, so a search can miss a lower form. In cells four times as large, relaxed again in r²SCAN at the lower cutoff and with no new search, 55 formation energies moved by 0.13 eV, and 39 levels by 0.12 (root mean squares; both about 9% of that gap). Those of charged added O, of two holes and of two trapped electrons moved by up to 0.5. At the same structures, 16 r²SCAN levels differed in VASP by 0.04 eV, and 47 formation energies by 0.08 (root mean squares; 3 and 6% of that gap).", "lab_check": "No energy or level of this defect in an amorphous film was compared with a measurement, so those and their trends with composition are unchecked.", "cell": {"atoms": "In60 Zn12 O102", "side_Å": 13.24, "film's_density_g/cm³": 6.63}, "site": "cell 3, site 105, an O that was chosen beside its cell's widest void", "cell's_gap_eV": {"r²SCAN": 0.94, "HSE06": 1.91, "DD-PBE0": 2.54, "HISS": 2.8, "HSE06, relaxed": 2.0}, "charges": [{"charge": "0", "starting_structures": "27", "it_is": "an N₂ molecule", "bonds": ["N–N at 1.099 Å"], "its_anions": [{"atom": "N", "its_metals_(and_how_many_O_each_has)": "In at 2.53 Å (4 O)", "Bader_charge_e": -0.13}, {"atom": "N", "its_metals_(and_how_many_O_each_has)": "In at 2.57 Å (4 O)", "Bader_charge_e": 0.0}], "from_the_chosen_site_Å": 2.32, "film's_change": {"furthest_move": "O by 1.25 Å", "move_over_0.5_Å": "4 O", "bonds_broken": "4 In–O", "bonds_made": "5 In–O"}, "atoms_within_3.5_Å_xyz": "N 0.05 -0.03 0.55; N -0.05 0.03 -0.55; O -0.66 -2.18 -1.26; O -2.47 1.26 -0.25; In 1.32 1.90 1.57; O 2.23 1.41 -1.23; O 2.58 0.22 1.45; In -1.84 0.95 -2.14; O -0.42 2.83 1.18; O 2.27 -1.93 -0.89; O -1.93 -1.77 1.73; In -0.37 -1.30 2.94; In 0.79 -3.15 -0.09; In -3.14 -0.26 1.00; O 1.11 -2.59 1.92; In 3.39 -0.21 -0.44; Zn 0.02 -1.78 -3.00", "its_own_atoms'_wavenumbers_cm⁻¹": [2317, 298, 247, 216, 202, 133], "formation_energy_eV": {"r²SCAN": 1.01, "HSE06": 1.43, "DD-PBE0": 1.41, "HISS": 1.26}, "to_add_for_a_free_energy_eV": {"against": "1 bar of N₂"}}], "notes": ["At charge 0, relaxing in HSE06 led to another structure, with a move of 0.5 Å, so that has no value.", "At charge 0, the film doesn't go back once the defect is undone, but in r²SCAN stays 0.26 eV over where it began."], "note_on_the_runs": "A run of rough relaxations has up to four, with the time of all and the steps of the longest.", "run_times": ["rough r²SCAN relaxations of a search, in our DFT code, 8 runs (174 to 176 atoms): 122 to 1,338 s each on 4 vCPUs (AMD EPYC, Intel Xeon).", "relaxations with a learned potential, and not DFT (176 atoms): 9 s on one shared H100.", "r²SCAN relaxation and single point, in our DFT code, 3 runs (174 to 176 atoms): 207 to 373 s each on 8 vCPUs (AMD EPYC, AMD EPYC 9755).", "single points in HSE06, DD-PBE0, HISS, with the search for lower states, in our DFT code, 2 runs (174 to 176 atoms): 46 to 49 s each on one H100.", "HSE06 relaxation and single point, in our DFT code, 2 runs (174 to 176 atoms): 23 to 25 s each on one H100.", "r²SCAN force constants by finite differences, in our DFT code, 2 runs (174 to 176 atoms): 464 to 780 s each on 8 vCPUs (AMD EPYC 9755).", "the molecule N₂ in each method, with its modes, in our DFT code (2 atoms): 167 s on 8 vCPUs (AMD EPYC).", "rough r²SCAN relaxations of a search, in our DFT code (174 atoms): 53 s on 8 vCPUs (AMD EPYC).", "single points in r²SCAN, HSE06, DD-PBE0, HISS, with the search for lower states, in our DFT code (174 atoms): 148 s on one H100.", "single points in HSE06, with the search for lower states, in our DFT code (174 atoms): 44 s on one H100."]}